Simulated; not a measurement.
{"formula": "Tl3AsPo3", "space_group": "R3m", "property": "plasma frequency and Fermi velocity", "method": {"name": "r²SCAN+rVV10", "program": "The DFT code and BoltzTraP2 26.3.1", "known_error": "In our tests on 28 metals, its plasma frequencies missed the measured ones by 13% in the median and were mostly too high, most of all in the magnets Fe and FeSn, at 1.7 and 2.6 times the measured."}, "notes": ["BoltzTraP2 interpolated the bands from 14644 irreducible k-points. The sums over the Fermi surface are at 300 K, without spin–orbit coupling. The plasma frequency is Drude's, unscreened. All electrons are taken to have one mean free path λ, which isn't calculated. Correlations that make electrons heavier are left out.", "The remaining notes are on the crystal's structure and ground state.", "Nearly all the compounds of Po from which the hull is built are copies of like elements' compounds, so a missing competing phase is likelier than usual."], "caution": "Some of these results are doubtful; see the notes after them.", "structure": {"cell": {"a": 10.772, "c": 7.288}, "sites": [["Tl", "9b", 0.1307, 0.8693, 0], ["As", "3a", 0, 0, 0.644], ["Po", "9b", 0.1293, 0.8707, 0.4712]], "relaxed_in": "r²SCAN+rVV10", "starting_structure": "a guess, made by putting other elements into another crystal's structure, with its cell estimated from like compounds, by learned potentials and a fit to DFT's volumes"}, "values": {"plasma_frequency_eV": 0.49, "rms_fermi_velocity_1e5_m_per_s": 2.87, "resistivity_times_mean_free_path_1e-16_ohm_m2": 630, "lowest_plasma_frequency_eV": 0.46, "highest_plasma_frequency_eV": 0.55, "resistivity_times_mean_free_path_along_best_axis_1e-16_ohm_m2": 540, "resistivity_times_mean_free_path_along_worst_axis_1e-16_ohm_m2": 688}, "ground_state": {"method": "r²SCAN+rVV10", "program": "dft", "energy_above_hull_meV_per_atom": 64, "magnetic_order": "none"}, "notes_on_the_results": {"notes": ["The plasma frequency is 0.46 eV in the ab plane and 0.55 along c, with a root mean square of 0.49. On their own k-mesh, these sums have 0.039 states per eV and atom at the Fermi level.", "The resistivity times λ is 688 × 10⁻¹⁶ Ω m² in the ab plane and 540 along c, with a harmonic mean of 630.", "In this method it has few carriers, whose number rests on a slight overlap of the bands, so these figures are only rough.", "The remaining notes are on the crystal's structure and ground state.", "The ground state's bands, in r²SCAN+rVV10, touch or overlap only slightly, and that functional can close a real gap.", "Spin–orbit coupling takes the ground state's density of states at the Fermi level from 0.04 to 0.07 per eV per atom."]}, "run_times": {"this_property": ["r²SCAN+rVV10 single point with band energies (7 atoms, 6×6×6 k-mesh, bands at 44 k-points): 69 s on 4 vCPUs (Intel Xeon).", "r²SCAN+rVV10 single point with band energies, 17 runs (7 atoms, 6×6×6 k-mesh): from 22 s (bands at 320 k-points) to 8.1 min (bands at 2,929 k-points) on 16 vCPUs, summing to 46 min.", "BoltzTraP2, band interpolation and Boltzmann transport, 5 runs (7 atoms, 4 bands): from 4 s (44 irreducible k-points) to 27 s (1,834 irreducible k-points) on 4 vCPUs (Intel Xeon), summing to 47 s.", "BoltzTraP2, band interpolation and Boltzmann transport, 2 runs (7 atoms, 4 bands): 1.9 min (4,719 irreducible k-points) and 15 min (14,644 irreducible k-points) on 32 vCPUs.", "Together these used 22 vCPU-hours."]}}